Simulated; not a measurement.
{"film": "amorphous Ga–Zn oxide (Ga:Zn = 5:1)", "defect": "one added F", "series": "Added F atoms in amorphous Ga–Zn oxide (Ga:Zn = 5:1), from site to site", "method": "Plane-wave PAW DFT in our DFT code, at the one k-point (¼, ¼, ¼) and at the film's own fixed lattice. r²SCAN found the structures, with the middle of a smooth cutoff at 330 eV in the searches and then at 540 eV. HSE06, DD-PBE0 and HISS are single points at those structures, at 510 eV. DD-PBE0 has 1/ε∞ = 0.309 of exact exchange, by the film's calculated ε∞, and HISS is a double range-separated hybrid. An even number of electrons was relaxed without spin, and then tested for a lower magnetic state in r²SCAN, but not in the hybrids. \"HSE06, relaxed\" is no single point, but has each structure converged again in HSE06. At each charge DFT relaxed starting structures about the site. Where a first round of those gave a form of the wanted sort, with an even number of electrons, a learned potential proposed more. The lowest form of that sort was taken, which needn't be the lowest in the cell. Where hops were searched, it then settled, step by step, into any lower minimum that it reaches with its charge kept, either over less than 0.2 eV or, if that minimum is no hop away, by a way no higher than its lowest hop. The film wasn't annealed about it. Only the ion F⁻ was searched, between the film's atoms or in the place of an O that it pushes out. The first starts lay within about 3.5 Å of the chosen O, and were followed wherever they relaxed to. A hop moves the defect by over 1.5 Å, or changes which anions are bonded to each other. It keeps its charge all the way, and in r²SCAN has a barrier back of at least 0.15 eV. Ways on which the charge leaves for a band weren't aimed at, and don't count. A move of under 2.5 Å counts only if the ion both loses a metal and gains one. Changing places with an O was hardly searched. A hop may only cross the void that it's in, and leaving that can take several times as much, so the lowest doesn't show how mobile it is. A hop's barrier is r²SCAN's highest saddle over the start, with no zero-point energy or correction for images. Where it has several, those within 0.1 eV of that one were tested too, and some lower ones, as where its prefactor is large. Its rate adds the waiting time over any of them that lengthens the wait by a quarter or more in some method. An untested one may still be the slowest. A rate is along that one way, and counts no time in any minimum but the start. A hop's end may fall further. A single hop may be undone, so these aren't the activation energies of diffusion. Climbing-image nudged elastic bands (NEBs) ran towards the likeliest neighbouring minima. A saddle was sought at each hump, and any that converged was relaxed down both sides, until saddles, or NEBs with no hump, joined the two ends, or a few rounds had run. The lowest hops found are given, with each sort of end in turn. Rates are from harmonic transition-state theory with quantum modes and no thermal expansion, times Skodje and Truhlar's tunnelling factor for a parabolic barrier. A prefactor is one saddle's rate divided by exp(−barrier/kT), so it includes the zero-point energy, which the barrier leaves out. Every method's rate has r²SCAN's prefactor, in which any other mode within 15 cm⁻¹ of zero counts as 15. The modes are the whole cell's, at the lower cutoff. Structures and charges are r²SCAN's. A way that was still unjoined after a few rounds of NEBs was dropped, unless those put it under every joined hop, in which case more were run. In, Ga and Zn count as bonded to O, F or N within 2.65, 2.35 and 2.5 Å, and to Cl within 0.35 more. Two anions are bonded within 2.1 Å, or 2.3 with Cl. A metal's count of O leaves out an added O₂. Its bond to O is broken or made if it passes that length by 0.15 Å on both sides.", "film's_making": "The film is modelled by 8 cubic, periodic and stoichiometric cells of 174 atoms, with no surface and no hydrogen of their own. A learned potential cooled each from a melt, at 10 K/ps from 1,900 to 700 K, at no pressure. r²SCAN relaxed the cells to zero pressure, though a cube keeps a shear stress of about 1 GPa, and aged them: it put a vacancy (neutral, and +2) or a proton at each O, or a hydride beside each metal atom, relaxed, undid that and relaxed again, and kept any form that was over 0.04 eV lower with no O–O or metal–metal bond. A wider search can still find lower ones. A sputtered or ALD film isn't made so, and its structure may differ.", "known_errors": "At 14 sites of seven such defects in two compositions, r²SCAN's search was repeated with about twice the starts and paths. Two, of F and Cl in an O's place, found lower starts and hadn't ended. Of the others' 14 lowest barriers, eight stayed within 0.05 eV, and six fell, by 3 to 23%, so a lower hop is often missed. Converged again in cells four times as large, in r²SCAN at the lower cutoff, 13 barriers moved by 0.06 eV (root mean square; 4% of their mean), and one of them by about 20%. Another, which moves 26 atoms, didn't converge there. At the same structures, 94 r²SCAN barriers, none of them O₂'s, differed in VASP by 0.05 eV (root mean square; 4% of their mean), and the oxide ion's by 9%. Against the RPA at the same structures, 131 barriers of F, Cl, N₂ and the oxide ion differed by 8% in r²SCAN, 4% in HSE06, 5% in DD-PBE0 and 14% in HISS (root mean squares, over their mean of 1.3 eV). These defects' prefactors weren't tested, and nor was the harmonic approximation.", "lab_check": "We know of no measured barrier or rate that is surely this defect's, so these values are unchecked.", "cell": {"atoms": "Ga60 Zn12 O102", "side_Å": 12.86, "film's_density_g/cm³": 5.2}, "site": "cell 7, site 93, an O that was chosen at random, apart from its cell's others", "charges": [{"charge": "−1", "start": {"it_is": "a fluoride ion", "its_anions": [{"atom": "F", "its_metals_(and_how_many_O_each_has)": "Ga at 1.96 Å (4 O), Ga at 2.00 Å (4 O)", "Bader_charge_e": -0.79}]}, "search": "21 relaxations at neighbouring places, 34 NEBs and 49 saddles, some of which may be the same", "hops": [{"hop": "F moves to another place", "its_move_Å": 2.58, "its_metals": {"kept": "none", "lost": "Ga2", "gained": "Ga2"}, "saddles_on_the_way": 1, "film's_change": {"furthest_move": "F by 2.58 Å", "move_over_0.5_Å": "1 F, 2 O and 2 Ga", "bonds_broken": "2 Ga–O", "bonds_made": "3 Ga–O and 1 Zn–O"}, "saddle": {"its_unstable_mode_moves_most": "F", "its_anions": [{"atom": "F", "its_metals_(and_how_many_O_each_has)": "Zn at 2.09 Å (4 O), Ga at 2.22 Å (5 O)", "Bader_charge_e": -0.82}], "atoms_within_3.5_Å_of_the_moving_F_xyz": "F 0.00 0.00 0.00; Zn 1.24 -1.68 -0.15; Ga 0.21 0.48 -2.15; O -1.09 1.81 -1.33; O 1.48 1.61 -1.23; Ga 0.15 2.53 -0.17; O -0.33 -2.49 0.61; O 1.35 -1.05 -2.04; O 2.53 -0.45 1.04; Ga 2.63 1.11 0.12; O -2.17 -0.09 1.98; O -0.14 2.44 1.67; Ga -1.62 -1.84 1.68; Ga -0.96 1.11 2.59", "imaginary_wavenumber_cm⁻¹": 107}, "end": {"it_is": "a fluoride ion", "its_anions": [{"atom": "F", "its_metals_(and_how_many_O_each_has)": "Ga at 1.97 Å (4 O), Ga at 2.33 Å (5 O)", "Bader_charge_e": -0.82}]}, "end_over_the_start_eV": {"r²SCAN": 0.38, "HSE06": 0.35, "DD-PBE0": 0.33, "HISS": 0.35, "HSE06, relaxed": 0.35}, "barrier_eV": {"r²SCAN": 0.89, "HSE06": 0.87, "DD-PBE0": 0.85, "HISS": 0.84, "HSE06, relaxed": 0.88}, "barrier's_range_across_methods": {"eV": 0.04, "percent_of_their_mean": 5}, "zero-point_change_eV": -0.01, "rates": {"100 °C": {"prefactor_THz": 38.0, "log10_of_the_rate_per_second": {"r²SCAN": 1.6, "HSE06": 1.9, "DD-PBE0": 2.1, "HISS": 2.2, "HSE06, relaxed": 1.7}, "range_in_decades": 0.6}, "250 °C": {"prefactor_THz": 42.0, "log10_of_the_rate_per_second": {"r²SCAN": 5.1, "HSE06": 5.3, "DD-PBE0": 5.4, "HISS": 5.5, "HSE06, relaxed": 5.2}, "range_in_decades": 0.4}, "400 °C": {"prefactor_THz": 43.0, "log10_of_the_rate_per_second": {"r²SCAN": 7.0, "HSE06": 7.1, "DD-PBE0": 7.2, "HISS": 7.3, "HSE06, relaxed": 7.1}, "range_in_decades": 0.3}}}, {"hop": "F moves to another place", "its_move_Å": 2.3, "its_metals": {"kept": "none", "lost": "Ga2", "gained": "Ga2"}, "saddles_on_the_way": 1, "film's_change": {"furthest_move": "F by 2.30 Å", "move_over_0.5_Å": "1 F, 2 O and 2 Ga", "bonds_broken": "2 Ga–O and 1 Zn–O", "bonds_made": "4 Ga–O"}, "saddle": {"its_unstable_mode_moves_most": "F", "its_anions": [{"atom": "F", "its_metals_(and_how_many_O_each_has)": "Ga at 2.04 Å (5 O)", "Bader_charge_e": -0.83}], "atoms_within_3.5_Å_of_the_moving_F_xyz": "F 0.00 0.00 0.00; Ga -1.38 0.42 1.44; Ga -0.13 2.11 -1.04; Ga 0.23 -0.45 -2.34; O -1.48 1.88 0.33; O -0.83 -1.43 1.80; O 0.32 -2.04 -1.39; Ga -0.54 -2.42 0.21; O 1.32 1.02 -1.94; O 0.56 0.76 2.41; O -1.09 0.90 -2.22; Ga 1.00 -1.03 2.22; O -2.93 -0.37 0.13; O 2.38 -1.54 1.13; Ga -2.68 0.28 -1.59", "imaginary_wavenumber_cm⁻¹": 76}, "end": {"it_is": "a fluoride ion", "its_anions": [{"atom": "F", "its_metals_(and_how_many_O_each_has)": "Ga at 1.93 Å (4 O), Ga at 2.04 Å (5 O)", "Bader_charge_e": -0.8}]}, "end_over_the_start_eV": {"r²SCAN": 0.94, "HSE06": 0.99, "DD-PBE0": 1.02, "HISS": 1.03, "HSE06, relaxed": 1.01}, "barrier_eV": {"r²SCAN": 1.25, "HSE06": 1.28, "DD-PBE0": 1.3, "HISS": 1.36, "HSE06, relaxed": 1.29}, "barrier's_range_across_methods": {"eV": 0.11, "percent_of_their_mean": 9}, "zero-point_change_eV": -0.04, "rates": {"100 °C": {"prefactor_THz": 69.0, "log10_of_the_rate_per_second": {"r²SCAN": -3.0, "HSE06": -3.4, "DD-PBE0": -3.8, "HISS": -4.5, "HSE06, relaxed": -3.6}, "range_in_decades": 1.5}, "250 °C": {"prefactor_THz": 67.0, "log10_of_the_rate_per_second": {"r²SCAN": 1.8, "HSE06": 1.5, "DD-PBE0": 1.3, "HISS": 0.7, "HSE06, relaxed": 1.4}, "range_in_decades": 1.1}, "400 °C": {"prefactor_THz": 66.0, "log10_of_the_rate_per_second": {"r²SCAN": 4.5, "HSE06": 4.3, "DD-PBE0": 4.0, "HISS": 3.7, "HSE06, relaxed": 4.2}, "range_in_decades": 0.8}}}], "barriers_of_the_other_hops_that_were_found,_in_r²SCAN_at_the_lower_cutoff_eV": [1.45]}], "note_on_the_runs": "A run of rough relaxations has up to four, with the time of all and the steps of the longest.", "run_times": ["rough r²SCAN relaxations of a search, in our DFT code, 6 runs (175 atoms): 144 to 891 s each on 4 vCPUs (AMD EPYC, Intel Xeon).", "rough r²SCAN bands, with their saddles and descents, in our DFT code, 34 runs (175 atoms): 235 to 8,204 s each on 4 vCPUs (AMD EPYC, AMD EPYC 9755, Intel Xeon).", "r²SCAN saddle search and single point, in our DFT code, 2 runs (175 atoms): 338 to 349 s each on 8 vCPUs (AMD EPYC 9755, Intel Xeon 6975P-C).", "single points in HSE06, DD-PBE0, HISS, with the search for lower states, in our DFT code, 4 runs (175 atoms): 40 to 63 s each on one H100.", "HSE06 saddle search and single point, in our DFT code, 2 runs (175 atoms): 29 to 31 s each on one H100.", "r²SCAN relaxation and single point, in our DFT code, 2 runs (175 atoms): 298 to 311 s each on 8 vCPUs (AMD EPYC 9755, Intel Xeon 6975P-C).", "HSE06 relaxation and single point, in our DFT code, 2 runs (175 atoms): 21 to 23 s each on one H100.", "the whole cell's rough r²SCAN force constants, by finite differences, in our DFT code, 3 runs (175 atoms): 212 to 214 s each on one H100."]}